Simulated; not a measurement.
{"subject": "Segregation of C to the (10-13)[1-210] symmetric tilt boundary of Ru (hcp)", "series": ["Guests at the (10-13)[1-210] symmetric tilt boundary of Ru (hcp), in which the guest changes", "C at the grain boundaries of Ru (hcp), in which the boundary changes", "C at the (10-13)[1-210] symmetric tilt boundary of hcp metals, in which the host changes"], "method": "Plane-wave PAW r²SCAN, at a cutoff of 450 eV, with no spin–orbit coupling, zero-point energy or entropy. The periodic cell has 132 sites and one guest for every 0.67 nm² of the boundary, 8.1 Å from its images. Its size is fixed, and its second boundary, whose atoms are held, is 13.5 Å away. The learned potential PET-MAD proposed forms at the boundary from 131 starts. r²SCAN relaxed 11 of those forms, mostly the likeliest to be lowest. The perfect crystal, in a cell of 96 sites, was searched likewise. The starts had the guest both on sites and in holes, and an atom that it replaces goes to the perfect crystal. A guest beside a vacancy wasn't tried, and a large one may lie lower there. Relaxations ran to 0.015 eV/Å, looser than the program's default, on 6 k-points with a Gaussian smearing of 0.25 eV. Each energy is a single point on 30 k-points, at a smearing of 0.15 eV, with a search for lower electronic states, extrapolated to no smearing. In those the program solves a few k-points and interpolates to the rest, which isn't its default, and the search's trials take a coarser mesh. The other cells' meshes are about as dense. The other methods are such single points on r²SCAN's lowest structures, scaled to their own volume of Ru: PBEsol (390 eV, lengths × 0.9954) and RPBE (390 eV, lengths × 1.0116). Neighbours are an element's atoms up to 1.25 times as far as its nearest. A segregation energy is a form's energy less that of the guest's lowest form in the perfect crystal, so a negative one means that the boundary binds it. Whether the guest would dissolve or precipitate isn't tested.", "known_errors": "In our tests on 14 cases in metals, twice the area moved the lowest segregation energy by 0.04 eV on average (6% of the mean size, and at most 0.20 eV), and the change in the work of separation by 0.05 eV on average (5% of the mean size, and at most 0.39 eV). Harder searches on other potentials found a form over 0.05 eV lower, in the bulk or at the boundary, in none of 40 random cases, and on the faces in 1 of 40.", "lab_check": "This sort missed its lab check, of segregation energies in metals. Differences between guests' enthalpies in one metal were off by 0.43 eV, or 139% of their measured size. The median of three of our higher-energy boundaries stood for a polycrystal. Ours is the lowest site's energy at 0 K, while a measurement is made hot, and averages over many sites.", "clean_boundary": {"method": "r²SCAN", "crystal": "hcp", "disorientation_deg": 62.47, "energy_J_m2": 0.772, "excess_volume_A": 0.11, "work_of_separation_J_m2": 5.85, "roomiest_hole_radius_A": 2.06, "roomiest_hole_radius_in_the_bulk_A": 1.89, "repeat_in_coincidence_cells": 1, "found_by": "A search of 1,768 trials on interatomic potentials, ranked by the learned PET-MAD, varied the grains' slide, the boundary's number of atoms and its repeat, at the crystal's composition. r²SCAN relaxed the lowest candidates, and this is the lowest of those that ended soundly, or the simplest that ties with it."}, "in_the_perfect_crystal": [{"form": "interstitial", "r²SCAN": {"nearest_site_of_the_clean_cell_A": 1.89, "guest_to_neighbours_A": {"Ru": [2.0, 2.0, 2.0, 2.0, 2.0, 2.0]}, "guest_Voronoi_volume_A3": 8.0, "largest_move_of_the_host_A": 0.11, "guest_Bader_charge_e": -0.9}}, {"form": "off its site, with one Ru site left empty 1.6 Å away", "r²SCAN": {"site_without_the_guest": {"neighbours": "12 Ru at a mean 2.67 Å", "Voronoi_volume_A3": 13.5}, "guest_off_that_site_A": 1.59, "guest_to_neighbours_A": {"Ru": [1.97, 1.97, 1.98, 1.98, 2.2]}, "guest_Voronoi_volume_A3": 11.5, "largest_move_of_the_host_A": 0.08, "guest_Bader_charge_e": -0.76, "above_the_lowest_eV": 1.9}}], "at_the_boundary": [{"form": "interstitial, on the plane", "such_places_per_nm2": 4.5, "r²SCAN": {"nearest_site_of_the_clean_cell_A": 2.06, "guest_to_neighbours_A": {"Ru": [2.09, 2.09, 2.09, 2.09, 2.09, 2.09]}, "guest_Voronoi_volume_A3": 8.7, "largest_move_of_the_host_A": 0.08, "guest_Bader_charge_e": -0.87, "segregation_energy_eV": -1.34}}, {"form": "interstitial, on the plane", "such_places_per_nm2": 4.5, "r²SCAN": {"nearest_site_of_the_clean_cell_A": 1.84, "guest_to_neighbours_A": {"Ru": [1.96, 1.96, 1.96, 1.96, 2.03]}, "guest_Voronoi_volume_A3": 9.0, "largest_move_of_the_host_A": 0.12, "guest_Bader_charge_e": -0.81, "segregation_energy_eV": -0.98}}, {"form": "interstitial, 1.2 Å from the plane", "such_places_per_nm2": 9.0, "r²SCAN": {"nearest_site_of_the_clean_cell_A": 1.83, "guest_to_neighbours_A": {"Ru": [1.97, 1.97, 2.0, 2.03, 2.03, 2.03]}, "guest_Voronoi_volume_A3": 8.1, "largest_move_of_the_host_A": 0.14, "guest_Bader_charge_e": -0.89, "segregation_energy_eV": -0.42}}, {"form": "interstitial, 1.7 Å from the plane", "such_places_per_nm2": 9.0, "r²SCAN": {"nearest_site_of_the_clean_cell_A": 1.85, "guest_to_neighbours_A": {"Ru": [1.99, 1.99, 1.99, 1.99, 2.01, 2.11]}, "guest_Voronoi_volume_A3": 8.2, "largest_move_of_the_host_A": 0.16, "guest_Bader_charge_e": -0.9, "segregation_energy_eV": -0.33}}, {"form": "interstitial, on the plane", "such_places_per_nm2": 4.5, "r²SCAN": {"nearest_site_of_the_clean_cell_A": 1.83, "guest_to_neighbours_A": {"Ru": [2.0, 2.0, 2.0, 2.0, 2.0, 2.09]}, "guest_Voronoi_volume_A3": 8.2, "largest_move_of_the_host_A": 0.17, "guest_Bader_charge_e": -0.89, "segregation_energy_eV": -0.31}}, {"form": "interstitial, 2.4 Å from the plane", "such_places_per_nm2": 9.0, "r²SCAN": {"nearest_site_of_the_clean_cell_A": 1.79, "guest_to_neighbours_A": {"Ru": [1.95, 1.95, 2.0, 2.01, 2.04, 2.04]}, "guest_Voronoi_volume_A3": 8.0, "largest_move_of_the_host_A": 0.17, "guest_Bader_charge_e": -0.89, "segregation_energy_eV": -0.22}}, {"form": "interstitial, 3.6 Å from the plane", "such_places_per_nm2": 9.0, "r²SCAN": {"nearest_site_of_the_clean_cell_A": 1.87, "guest_to_neighbours_A": {"Ru": [1.99, 1.99, 1.99, 2.0, 2.03, 2.03]}, "guest_Voronoi_volume_A3": 8.1, "largest_move_of_the_host_A": 0.13, "guest_Bader_charge_e": -0.89, "segregation_energy_eV": -0.17}}, {"form": "interstitial, on the plane", "such_places_per_nm2": 4.5, "r²SCAN": {"nearest_site_of_the_clean_cell_A": 1.62, "guest_to_neighbours_A": {"Ru": [1.9, 1.9, 1.91, 1.91]}, "guest_Voronoi_volume_A3": 9.8, "largest_move_of_the_host_A": 0.3, "guest_Bader_charge_e": -0.7, "segregation_energy_eV": -0.14}}, {"form": "interstitial, 3.0 Å from the plane", "such_places_per_nm2": 9.0, "r²SCAN": {"nearest_site_of_the_clean_cell_A": 1.86, "guest_to_neighbours_A": {"Ru": [1.98, 1.98, 2.0, 2.0, 2.01, 2.07]}, "guest_Voronoi_volume_A3": 8.1, "largest_move_of_the_host_A": 0.15, "guest_Bader_charge_e": -0.9, "segregation_energy_eV": -0.06}}, {"form": "interstitial, 1.3 Å from the plane", "such_places_per_nm2": 9.0, "r²SCAN": {"nearest_site_of_the_clean_cell_A": 1.47, "guest_to_neighbours_A": {"Ru": [1.85, 1.9, 1.9, 1.93]}, "guest_Voronoi_volume_A3": 10.1, "largest_move_of_the_host_A": 0.38, "guest_Bader_charge_e": -0.68, "segregation_energy_eV": 0.02}}], "lowest_form": {"segregation_energy_eV": {"r²SCAN": -1.34, "PBEsol": -1.43, "RPBE": -1.19}, "agreement": "The methods agree on the sign. In r²SCAN, PBEsol and RPBE the boundary binds the guest. They span 0.24 eV, or 17% of the largest."}, "cohesion": {"method": "The cell is parted at the weakest cut that was found for the clean boundary (others may be as weak) by 13 Å of vacuum, with a dipole correction, and relaxed. The change in the work of separation is the guest's energy on the faces less that in its lowest form at the boundary (Rice and Wang's measure), so a positive one strengthens it and a negative one embrittles it. This is ideal brittle parting, with no plasticity, and it matters only as far as the guest gathers there. r²SCAN relaxed 7 of the potential's forms on the faces.", "lab_check": "This sort passed its lab check, of the sign of a guest's effect on cohesion in metals. Most of those measurements are loose, and the size of the change is unchecked.", "doubts": ["Some of these results are doubtful; see the notes after them."], "with_the_guest_in_its_lowest_form_on_or_just_under_either_face": {"form": "added, in the outermost plane of a face", "r²SCAN": {"guest_to_neighbours_A": {"Ru": [2.01, 2.01, 2.03, 2.03]}, "largest_move_of_the_host_A": 0.08, "guest_Bader_charge_e": -0.79, "change_in_work_function_eV": 0.1, "segregation_energy_eV": -1.71}, "change_in_work_of_separation_eV_per_guest": {"r²SCAN": -0.37, "PBEsol": -0.27, "RPBE": -0.34}, "at_this_coverage": {"r²SCAN": {"J_m2": -0.09, "percent_of_the_clean_work": -1.5}}, "agreement": "The methods agree on the sign. In r²SCAN, PBEsol and RPBE it lowers the work of separation of the boundary. They span 0.10 eV, or 27% of the largest."}, "with_the_guest_left_where_that_cut_finds_it": "the same form", "notes_on_the_results": {"doubts": ["In r²SCAN, on the faces, the cell without the guest is magnetic, which may be an artefact."]}}, "structure": {"about": "The lowest form at the boundary, relaxed in r²SCAN, in Å, from the guest outwards. The boundary is normal to z.", "cell": [[8.112, 0.0, 0.0], [4.056, 8.217, 0.0], [0.0, 0.0, 26.949]], "atoms": "C 0.00 0.00 0.00; Ru 1.37 -1.58 0.00; Ru -1.37 -1.58 0.00; Ru -1.36 0.90 -1.30; Ru 1.36 0.90 1.30; Ru -1.36 0.90 1.30; Ru 1.37 0.90 -1.30; Ru 0.00 -1.12 2.39; Ru 0.00 -1.12 -2.39; Ru 0.00 2.90 0.00; Ru -2.72 -1.10 -2.35; Ru -2.72 -1.11 2.35; Ru 2.72 -1.10 2.35; Ru 2.72 -1.10 -2.35; Ru 0.00 2.68 -2.64; Ru 0.00 2.68 2.64; Ru 0.00 -3.52 -1.34; Ru 0.00 -3.52 1.34; Ru 2.71 2.86 0.00; Ru -1.36 0.64 -3.86; Ru -1.36 0.64 3.86; Ru 1.36 0.64 -3.86; Ru 1.36 0.64 3.86; Ru 4.06 0.91 1.26; Ru 4.06 0.91 -1.26; Ru -4.06 -1.57 0.00; Ru -2.70 -3.51 -1.34; Ru -2.70 -3.51 1.34; Ru -2.71 2.68 2.63; Ru -2.71 2.68 -2.63; Ru 2.71 2.68 -2.63; Ru 2.71 2.68 2.63; Ru -1.35 -3.12 3.59; Ru -1.35 -3.12 -3.59; Ru 1.35 -3.12 -3.59; Ru 1.35 -3.12 3.59; Ru 0.00 -1.36 -5.02; Ru 0.00 -1.36 5.02; Ru 4.06 0.65 3.85; Ru 4.06 0.65 -3.85; Ru 2.71 -1.36 -5.01; Ru 2.71 -1.36 5.01; Ru -2.71 -1.36 -5.01; Ru -2.71 -1.36 5.01; Ru -1.35 3.10 -4.83; Ru -1.35 3.10 4.83; Ru 1.35 3.10 -4.83; Ru 1.35 3.10 4.83; Ru 5.41 2.86 0.00; Ru 0.00 1.09 6.05; Ru 0.00 1.09 -6.05; Ru -4.06 -3.11 3.59; Ru -4.06 -3.11 -3.59; Ru -5.41 -3.51 -1.34; Ru -5.41 -3.51 1.34; Ru -2.71 1.09 6.05; Ru -2.70 1.09 -6.05; Ru 2.71 1.09 6.05; Ru 2.71 1.09 -6.05; Ru 4.06 3.10 -4.83; Ru 4.06 3.10 4.83; Ru -1.35 -3.35 -6.24; Ru -1.35 -3.35 6.24; Ru 1.35 -3.35 -6.24; Ru 1.35 -3.35 6.24; Ru -1.35 -0.91 -7.26; Ru -1.35 -0.91 7.26; Ru 1.35 -0.91 -7.26; Ru 1.35 -0.91 7.26; Ru 1.35 2.87 -7.45; Ru -1.35 2.87 -7.45; Ru 1.35 2.87 7.45; Ru -1.35 2.87 7.45; Ru -4.06 -3.35 -6.24; Ru -4.06 -3.35 6.24; Ru -4.06 -0.91 -7.26; Ru -4.06 -0.91 7.26; Ru 0.00 0.87 -8.66; Ru 0.00 0.87 8.66; Ru 4.06 2.87 -7.45; Ru 4.06 2.87 7.45; Ru 0.00 -2.90 8.48; Ru 0.00 -2.90 -8.48; Ru 2.70 0.87 -8.66; Ru -2.71 0.87 -8.66; Ru -2.70 0.87 8.66; Ru 2.70 0.87 8.67; Ru -2.70 -2.90 8.48; Ru -2.70 -2.90 -8.48; Ru 1.35 -1.14 -9.91; Ru -1.35 -1.14 -9.91; Ru -1.35 -1.14 9.91; Ru 1.35 -1.14 9.91; Ru 0.00 3.32 -9.64; Ru 0.00 3.32 9.64; Ru -5.41 -2.90 8.48; Ru -5.41 -2.90 -8.48; Ru 2.70 3.32 -9.64; Ru 2.70 3.32 9.64; Ru -4.06 -1.14 -9.91; Ru -4.06 -1.14 9.91; Ru -1.35 1.30 -10.86; Ru 1.35 1.30 -10.86; Ru -1.35 1.30 10.86; Ru 1.35 1.30 10.86; Ru 5.41 3.32 -9.64; Ru 5.41 3.32 9.64; Ru 0.00 -3.16 -11.16; Ru 0.00 -3.16 11.16; Ru 4.06 1.30 -10.86; Ru 4.06 1.30 10.86; Ru -2.71 -3.16 -11.15; Ru -2.71 -3.16 11.15; Ru 0.00 -0.75 12.14; Ru 0.00 -0.75 -12.14; Ru -2.70 -0.75 12.14; Ru 2.70 -0.75 12.14; Ru -2.70 -0.75 -12.14; Ru 2.70 -0.75 -12.14; Ru 0.00 3.05 -12.22; Ru 0.00 3.05 12.22; Ru -5.41 -3.16 -11.15; Ru -5.41 -3.16 11.15; Ru 2.70 3.05 -12.22; Ru 2.70 3.05 12.22; Ru -1.35 1.08 13.47; Ru 1.35 1.08 13.47; Ru 5.41 3.05 -12.22; Ru 5.41 3.05 12.22; Ru -1.35 -2.69 13.47; Ru 1.35 -2.69 13.47; Ru 4.06 1.08 13.47; Ru -4.06 -2.69 13.47"}, "run_times": ["relaxations with the learned potential PET-MAD, which propose the guest's sites, 3 runs (96 to 132 atoms): 130 to 362 s each on 16 vCPUs (AMD EPYC, Intel Xeon).", "r²SCAN relaxation, 17 runs (96 to 133 atoms): 79 to 677 s each on 8 vCPUs (AMD EPYC, Intel Xeon).", "r²SCAN single point, with a search for lower electronic states, in the DFT code, 3 runs (96 to 97 atoms): 659 to 758 s each on 8 vCPUs (AMD EPYC).", "PBEsol stresses of the perfect crystal, for its lattice, in the DFT code (2 atoms): 13 s on 16 vCPUs (AMD EPYC).", "PBEsol single point, with a search for lower electronic states, in the DFT code, 2 runs (96 to 97 atoms): 377 to 478 s each on 8 vCPUs (AMD EPYC).", "RPBE stresses of the perfect crystal, for its lattice, in the DFT code (2 atoms): 13 s on 16 vCPUs (AMD EPYC).", "RPBE single point, with a search for lower electronic states, in the DFT code, 2 runs (96 to 97 atoms): 419 to 478 s each on 8 vCPUs (AMD EPYC).", "r²SCAN single point, with a search for lower electronic states, in the DFT code, 11 runs (132 to 133 atoms): 970 to 1,655 s each on 16 vCPUs (AMD EPYC, Intel Xeon).", "PBEsol single point, with a search for lower electronic states, in the DFT code, 4 runs (132 to 133 atoms): 21 to 34 s each on one H200.", "RPBE single point, with a search for lower electronic states, in the DFT code, 4 runs (132 to 133 atoms): 31 to 41 s each on one H200.", "r²SCAN relaxation, 8 runs (132 to 133 atoms): 13 to 23 s each on one H200.", "r²SCAN single point, with a search for lower electronic states, in the DFT code, 2 runs (132 to 133 atoms): 153 to 282 s each on one H200."]}